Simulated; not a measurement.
{"formula": "Y8Ge3Te5", "space_group": "R-3m", "property": "Bader charges", "method": {"name": "r²SCAN+rVV10, with Bader's analysis of the density", "program": "our DFT code", "known_error": "In our tests on over 100 crystals, our DFT code's and VASP's mean charges of an element differed by 0.01 e in the median, and by about 0.3 e at most, in perchlorates, where our DFT code's match a calculation with all the electrons."}, "notes": ["Sites are numbered by element in the order of the structure's list, and are given only where an element's atoms differ by 0.05 e or more.", "A Bader charge is not an oxidation state: in a salt it's usually smaller, and in an alloy it also counts how the atoms share the space.", "Our own script averages the atoms' charges, and gives any maximum of the density on a bond between two like atoms of a non-metal or metalloid to those atoms.", "Electrons between the atoms, as in an electride, count as an atom's unless the density has a maximum there.", "The values leave out spin–orbit coupling."], "structure": {"cell": {"a": 8.527, "c": 21.198}, "sites": [["Y", "6c", 0, 0, 0.24], ["Y", "18h", 0.1584, 0.8416, 0.0918], ["Ge", "9d", 0.5, 0, 0.5], ["Te", "3a", 0, 0, 0], ["Te", "3b", 0, 0, 0.5], ["Te", "9e", 0.5, 0, 0]], "relaxed_in": "r²SCAN+rVV10", "starting_structure": "a guess, made by putting other elements into another crystal's structure, and relaxing or resizing it with learned potentials"}, "values": {"mean_charges_e": {"Y": 1.72, "Ge": -2.16, "Te": -1.45}, "charges_of_unlike_sites_e": {"Te1": -1.49, "Te2": -1.5, "Te3": -1.42}, "mean_basin_volumes_Å3": {"Y": 16.7, "Ge": 36.0, "Te": 40.6}}, "ground_state": {"method": "r²SCAN+rVV10", "program": "our DFT code", "energy_above_hull_meV_per_atom": 0, "magnetic_order": "none"}, "run_times": {"this_property": ["Our DFT code, r²SCAN+rVV10 single point with Bader charges (16 atoms, 6×6×6 k-mesh): 22 s on 16 vCPUs (AMD EPYC)."]}}